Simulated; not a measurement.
{"formula": "Ti5ZnBi3", "space_group": "P6_3/mcm", "property": "Bader charges", "method": {"name": "r²SCAN, with Bader's analysis of the density", "program": "our DFT code", "known_error": "In our tests on over 100 crystals, our DFT code's and VASP's mean charges of an element differed by 0.01 e in the median, and by about 0.3 e at most, in perchlorates, where our DFT code's match a calculation with all the electrons."}, "notes": ["Sites are numbered by element in the order of the structure's list, and are given only where an element's atoms differ by 0.05 e or more.", "A Bader charge is not an oxidation state: in a salt it's usually smaller, and in an alloy it also counts how the atoms share the space.", "Our own script averages the atoms' charges, and gives any maximum of the density on a bond between two like atoms of a non-metal or metalloid to those atoms.", "Electrons between the atoms, as in an electride, count as an atom's unless the density has a maximum there.", "The values leave out spin–orbit coupling."], "structure": {"cell": {"a": 8.368, "c": 5.612}, "sites": [["Ti", "4d", "1/3", "2/3", 0], ["Ti", "6g", 0.2665, 0, 0.25], ["Zn", "2b", 0, 0, 0], ["Bi", "6g", 0.6165, 0, 0.25]], "relaxed_in": "r²SCAN", "starting_structure": "a guess, made by putting other elements into another crystal's structure, and relaxing or resizing it with learned potentials"}, "values": {"mean_charges_e": {"Ti": 1.03, "Zn": -0.99, "Bi": -1.38}, "charges_of_unlike_sites_e": {"Ti1": 0.87, "Ti2": 1.13}, "mean_basin_volumes_Å3": {"Ti": 12.7, "Zn": 18.5, "Bi": 29.4}}, "ground_state": {"method": "r²SCAN", "program": "our DFT code", "energy_above_hull_meV_per_atom": 15, "magnetic_order": "none"}, "run_times": {"this_property": ["Our DFT code, r²SCAN single point with Bader charges (18 atoms, 324 k-points): 74 s on 4 vCPUs (Intel Xeon)."]}}